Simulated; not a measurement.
{"material": "R-3c LaAlO₃(10-14) on Fm-3m CeO₂(110)", "family": "junctions of semiconductors and insulators", "design": {"substrate": "CeO2", "film": "LaAlO3", "fit": 1}, "method": "One abrupt interface between two stoichiometric slabs in vacuum, at 0 K, with the film strained to the substrate. Indices are on the axes of each space group's standard setting. Each crystal was relaxed beforehand in r²SCAN+rVV10 in VASP. The learned potential PET-MAD ranked its faces and endings, and with D3 chose the arrangement, and but for magnetic metals and some other magnets set the film's thinning and inner displacements and each slab's far face, which DFT holds as they are. r²SCAN+rVV10 in our DFT code (PAW, 480 eV, dipole correction) relaxed up to 6 Å on each side of the interface, and the same atoms of each slab alone, for up to three pairs of endings. The values are those of the pair with the highest work of separation less the cost of its two cuts, which is the potential's less what the bare slabs gain in DFT. Band edges are those of the unstrained bulk crystals in HSE06, plus any spin–orbit shift from r²SCAN in VASP, lined up by the atoms' potentials in each slab's middle, and followed to the interface along any field there.", "check_against_measurements": {"summary": "The valence offsets were compared with published measurements on 103 pairs, whatever face was measured, and the conduction offsets on 40, many of them derived from measured gaps. They were 0.91 and 0.93 eV off (root mean square). Half of the valence offsets were within 0.38 eV, but 19 missed by over 1 eV, and the worst by 3.9 eV. Sorted afterwards, those with a face that is said to be made neutral by a partly filled plane, or with a warning of a field, did no better than predicting no change, and those with a gap of over 6 eV were about 1.2 eV off. The work and the dipole are unchecked. About a fifth of the library was added after this comparison: most of its magnets, ordered alloys and semimetals, every crystal of over 24 atoms, and those with Pr, Nd or a noble gas.", "properties": {"valence offset": {"bar": "missed, with a mean error in a change of 0.92 eV, against a bar of 0.35 and 1.76 for predicting no change", "least_change_taken_as_resolved": "0.95 eV"}, "conduction offset": {"bar": "missed, with a mean error in a change of 0.70 eV, against a bar of 0.35 and 1.42 for predicting no change", "least_change_taken_as_resolved": "0.95 eV"}}}, "warnings": ["Nothing tests how far the two crystals would react in time, or whether this interface could be grown. Other faces, endings or oxygen contents can give very different values."], "caution": "Some of these results are doubtful; see the notes after them.", "substrate": {"formula": "CeO2", "space_group": "Fm-3m", "lattice_lengths_A": [5.422, 5.422, 5.422], "face": "(110)", "cells_in_the_ending": 1, "outer_planes_before_relaxing": "CeO₂, CeO₂ at 1.9 Å", "on_the_relaxed_bare_face": "each element's outermost atom lies at a depth of 0.0 Å for O and 0.1 Å for Ce", "hse06_gap_eV": 3.48, "r2scan_rvv10_gap_without_spin_orbit_coupling_eV": 2.23, "spin_orbit_coupling_included": true, "bare_ionisation_energy_eV": 6.05, "bare_electron_affinity_eV": 2.57}, "film": {"formula": "LaAlO3", "space_group": "R-3c", "lattice_lengths_A": [5.35, 5.35, 13.066], "face": "(10-14)", "cells_in_the_ending": 1, "outer_planes_before_relaxing": "O₂, La₂Al₂O₂ at 1.3 Å, O₄ at 2.6 Å (the cut goes through a plane of O₄, and leaves it partly filled, with O₂)", "on_the_relaxed_bare_face": "each element's outermost atom lies at a depth of 0.0 Å for O, 0.9 Å for La and 1.1 Å for Al", "note": "The lattice lengths are the unstrained crystal's, and the bare levels the strained film's.", "hse06_gap_eV": 5.24, "r2scan_rvv10_gap_without_spin_orbit_coupling_eV": 4.34, "spin_orbit_coupling_included": true, "bare_ionisation_energy_eV": 7.46, "bare_electron_affinity_eV": 2.21}, "fit": "1 cell of LaAlO₃(10-14) on 2 of CeO₂(110), with [1-210] along [001], in 41.6 Å² and 130 atoms; the film is strained by +1.5% and +1.4% in the plane and −0.5% along its normal", "values": {"valence_offset_eV": 0.15, "conduction_offset_eV": 1.91, "work_of_separation_J_per_m2": 1.42, "shortest_distance_across_A": 2.28, "interface_dipole_eV": 1.55, "alignment": "between types I and II, as the two valence edges are nearly level"}, "standard_errors": {}, "definitions": {"valence_offset_eV": "The film's valence edge less the substrate's.", "conduction_offset_eV": "The film's conduction edge less the substrate's.", "work_of_separation_J_per_m2": "The energy to part the interface into two relaxed slabs, with the film still strained.", "shortest_distance_across_A": "The shortest distance between an atom of the substrate and one of the film.", "interface_dipole_eV": "How far joining raises the film's levels against the substrate's, from where a common vacuum level puts them."}, "search": ["the learned potential PET-MAD, with D3's dispersion, relaxed 30 placings of 3 pairs of endings, and has a work of separation of 1.72 J/m² for this one", "CeO₂ ends, before relaxing and in one cell of its face, in CeO₂, CeO₂ at 1.9 Å", "LaAlO₃ ends, before relaxing and in one cell of its face, in O₂, La₂Al₂O₂ at 1.3 Å, O₄ at 2.6 Å (the cut goes through a plane of O₄, and leaves it partly filled, with O₂)"], "other_endings": ["in the same DFT with LaAlO₃ ending in O₂, La₂Al₂O₂ at 1.4 Å, O₄ at 2.7 Å (the cut goes through a plane of O₄, and leaves it partly filled, with O₂), which ranks 0.08 J/m² behind: valence offset −0.06 eV, conduction offset +1.71 eV, dipole +1.26 eV and work of separation 1.52 J/m², with a bare ionisation energy of 7.37 eV for LaAlO₃ and O–Ce nearest across (its joined cell's furthest atom, of La, moved 0.80 Å)", "in the same DFT with LaAlO₃ ending in O₂, La₂Al₂O₂ at 1.4 Å, O₄ at 2.7 Å (the cut goes through a plane of O₄, and leaves it partly filled, with O₂), which ranks 0.18 J/m² behind: valence offset +0.04 eV, conduction offset +1.81 eV, dipole +1.59 eV and work of separation 1.38 J/m², with a bare ionisation energy of 7.60 eV for LaAlO₃ and O–Ce nearest across (its joined cell's furthest atom, of O, moved 0.67 Å)"], "bonding": "shortest distance across 2.28 Å (O–Ce, the film's atom first); contacts within 1.17 times their covalent radii and 0.7 Å of both atoms' shortest: O–Ce 4.8 per nm² at 2.28 Å, La–O 9.6 per nm² at 2.68–2.70 Å", "structure": {"cell_A": [[0.0, 5.422, 0.0], [-7.668, 0.0, 0.0], [0.0, 0.0, 50.4]], "symbols": "Ce O O Ce O O Ce O O Ce O O Ce O O Ce O O Ce O O Ce O O Ce O O Ce O O Ce O O Ce O O Ce O O Ce O O Ce O O Ce O O Ce O O Ce O O Ce O O Ce O O O O La La Al Al O O O O O O La La Al Al O O O O O O La La Al Al O O O O O O La La Al Al O O O O O O La La Al Al O O O O O O La La Al Al O O O O O O La La Al Al O O O O", "substrate_atoms": 60, "positions_from_the_learned_potential_A": [[-1.92, 2.71, 6.86], [-3.84, 3.99, 6.74], [-7.67, 1.42, 6.74], [-3.83, 5.42, 8.5], [-1.91, 1.36, 8.61], [-1.92, 4.06, 8.61], [-1.92, 2.71, 10.57], [-3.84, 4.06, 10.53], [-3.83, 1.35, 10.53], [-0.0, 0.0, 12.44], [-1.92, 1.36, 12.44], [-1.92, 4.07, 12.44], [-1.92, 2.71, 14.35], [-0.0, 4.07, 14.35], [-3.83, 1.36, 14.35], [-3.83, 0.0, 16.27], [-1.92, 1.36, 16.27], [-1.92, 4.07, 16.27], [-1.92, 2.71, 18.19], [-3.83, 4.07, 18.19], [-0.0, 1.36, 18.19], [-3.83, 0.01, 20.06], [-1.88, 1.36, 20.1], [-1.96, 4.06, 20.12], [-1.92, 2.72, 22.06], [-3.86, 4.04, 22.09], [-3.82, 1.34, 21.92], [-3.84, 5.37, 23.81], [-2.18, 1.38, 24.06], [-1.69, 4.05, 23.96], [-5.75, 2.71, 6.86], [-0.01, 3.99, 6.74], [-3.83, 1.42, 6.74], [-7.67, 5.42, 8.5], [-5.75, 1.36, 8.61], [-5.75, 4.06, 8.61], [-5.75, 2.71, 10.57], [-0.0, 4.06, 10.53], [-7.67, 1.35, 10.53], [-3.83, 0.0, 12.44], [-5.75, 1.36, 12.44], [-5.75, 4.07, 12.44], [-5.75, 2.71, 14.35], [-3.83, 4.07, 14.35], [0.0, 1.36, 14.35], [0.0, 0.0, 16.27], [-5.75, 1.36, 16.27], [-5.75, 4.07, 16.27], [-5.75, 2.71, 18.19], [0.0, 4.07, 18.19], [-3.83, 1.36, 18.19], [-7.67, 5.41, 20.06], [-5.79, 1.36, 20.12], [-5.71, 4.06, 20.1], [-5.76, 2.71, 22.06], [-7.65, 4.08, 21.92], [-0.02, 1.39, 22.09], [-0.0, 0.05, 23.81], [-5.53, 1.36, 23.96], [-6.02, 4.04, 24.06], [-3.75, 1.68, 43.66], [-7.58, 3.73, 43.66], [-5.68, 2.7, 42.74], [-1.85, 2.72, 42.74], [-7.59, 5.2, 42.59], [-3.76, 0.21, 42.59], [-5.68, 0.04, 42.69], [-1.85, 5.37, 42.68], [-3.8, 3.94, 41.62], [-7.63, 1.47, 41.62], [-7.54, 4.22, 41.08], [-3.72, 1.19, 41.08], [-1.85, 5.41, 40.01], [-5.68, 0.01, 40.01], [-3.75, 2.71, 40.02], [-7.59, 2.7, 40.02], [-1.84, 2.79, 40.04], [-5.67, 2.62, 40.03], [-7.66, 1.21, 38.84], [-3.82, 4.2, 38.84], [-3.67, 1.5, 38.53], [-7.52, 3.9, 38.53], [-5.67, 2.71, 37.36], [-1.84, 2.71, 37.37], [-7.58, 5.42, 37.37], [-3.75, 5.42, 37.37], [-5.66, 0.14, 37.38], [-1.84, 5.27, 37.35], [-3.86, 3.97, 36.13], [-0.0, 1.44, 36.13], [-7.46, 4.15, 35.95], [-3.65, 1.26, 35.95], [-1.83, 5.42, 34.71], [-5.66, 5.42, 34.71], [-3.74, 2.71, 34.71], [-7.58, 2.7, 34.71], [-1.82, 2.85, 34.72], [-5.66, 2.56, 34.7], [-0.02, 1.26, 33.47], [-3.83, 4.15, 33.47], [-3.62, 1.44, 33.29], [-7.48, 3.97, 33.29], [-5.65, 2.71, 32.05], [-1.82, 2.71, 32.05], [-7.57, 5.42, 32.05], [-3.73, 5.42, 32.05], [-5.65, 0.14, 32.06], [-1.82, 5.27, 32.04], [-3.81, 3.89, 30.92], [-7.63, 1.52, 30.93], [-7.49, 4.21, 30.56], [-3.66, 1.21, 30.56], [-1.81, 5.39, 29.48], [-5.65, 0.02, 29.48], [-3.73, 2.74, 29.35], [-7.56, 2.67, 29.35], [-1.81, 2.8, 29.44], [-5.64, 2.61, 29.43], [-7.62, 1.09, 28.44], [-3.78, 4.32, 28.43], [-3.65, 1.67, 27.6], [-7.49, 3.74, 27.61], [-5.67, 2.67, 26.21], [-1.83, 2.75, 26.21], [-7.56, 0.07, 27.02], [-3.73, 5.34, 27.02], [-5.64, 0.12, 26.91], [-1.8, 5.29, 26.9], [-3.79, 4.1, 25.69], [-7.62, 1.32, 25.7]], "relaxed_positions_A": [[-1.92, 2.71, 6.86], [-3.84, 3.99, 6.74], [-7.67, 1.42, 6.74], [-3.83, 5.42, 8.5], [-1.91, 1.36, 8.61], [-1.92, 4.06, 8.61], [-1.92, 2.71, 10.57], [-3.84, 4.06, 10.53], [-3.83, 1.35, 10.53], [0.0, 0.0, 12.44], [-1.92, 1.36, 12.44], [-1.92, 4.07, 12.44], [-1.92, 2.71, 14.35], [0.0, 4.07, 14.35], [-3.83, 1.36, 14.35], [-3.83, 0.0, 16.27], [-1.92, 1.36, 16.27], [-1.92, 4.07, 16.27], [-1.92, 2.71, 18.19], [-3.83, 4.07, 18.19], [0.0, 1.36, 18.19], [-3.83, 0.01, 20.07], [-1.88, 1.36, 20.1], [-1.95, 4.06, 20.11], [-1.92, 2.71, 22.08], [-3.85, 4.03, 22.09], [-3.82, 1.33, 21.93], [-3.83, 5.36, 23.82], [-2.15, 1.36, 24.02], [-1.7, 4.06, 23.96], [-5.75, 2.71, 6.86], [-0.01, 3.99, 6.74], [-3.83, 1.42, 6.74], [-7.67, 5.42, 8.5], [-5.75, 1.36, 8.61], [-5.75, 4.06, 8.61], [-5.75, 2.71, 10.57], [-0.0, 4.06, 10.53], [-7.67, 1.35, 10.53], [-3.83, 0.0, 12.44], [-5.75, 1.36, 12.44], [-5.75, 4.07, 12.44], [-5.75, 2.71, 14.35], [-3.83, 4.07, 14.35], [0.0, 1.36, 14.35], [0.0, 0.0, 16.27], [-5.75, 1.36, 16.27], [-5.75, 4.07, 16.27], [-5.75, 2.71, 18.19], [0.0, 4.07, 18.19], [-3.83, 1.36, 18.19], [-7.67, 5.41, 20.07], [-5.78, 1.36, 20.11], [-5.72, 4.06, 20.1], [-5.75, 2.71, 22.08], [-7.65, 4.09, 21.93], [-0.01, 1.39, 22.08], [0.0, 0.06, 23.82], [-5.53, 1.36, 23.96], [-5.98, 4.05, 24.02], [-3.76, 1.69, 43.7], [-7.59, 3.73, 43.7], [-5.69, 2.7, 42.77], [-1.86, 2.72, 42.77], [-7.6, 5.2, 42.62], [-3.77, 0.21, 42.62], [-5.69, 0.04, 42.72], [-1.86, 5.37, 42.71], [-3.81, 3.94, 41.65], [-7.64, 1.47, 41.65], [-7.56, 4.22, 41.11], [-3.73, 1.19, 41.11], [-1.86, 5.41, 40.04], [-5.69, 0.01, 40.04], [-3.76, 2.71, 40.06], [-7.6, 2.71, 40.06], [-1.85, 2.79, 40.07], [-5.68, 2.62, 40.06], [-7.67, 1.21, 38.87], [-3.83, 4.2, 38.87], [-3.68, 1.51, 38.57], [-7.53, 3.91, 38.56], [-5.68, 2.71, 37.4], [-1.85, 2.71, 37.4], [-7.59, 5.42, 37.4], [-3.76, 5.42, 37.4], [-5.67, 0.14, 37.41], [-1.85, 5.27, 37.38], [-3.87, 3.97, 36.16], [-0.01, 1.44, 36.16], [-7.47, 4.15, 35.98], [-3.66, 1.26, 35.98], [-1.84, 5.42, 34.74], [-5.67, 5.42, 34.74], [-3.75, 2.71, 34.74], [-7.59, 2.71, 34.74], [-1.83, 2.85, 34.75], [-5.67, 2.56, 34.73], [-0.03, 1.26, 33.5], [-3.84, 4.15, 33.5], [-3.63, 1.44, 33.33], [-7.49, 3.98, 33.33], [-5.66, 2.71, 32.09], [-1.83, 2.71, 32.09], [-7.58, 5.42, 32.09], [-3.74, 5.42, 32.09], [-5.66, 0.14, 32.1], [-1.83, 5.27, 32.07], [-3.82, 3.9, 30.93], [-7.64, 1.51, 30.93], [-7.5, 4.2, 30.57], [-3.68, 1.21, 30.57], [-1.82, 5.4, 29.5], [-5.66, 0.02, 29.5], [-3.74, 2.75, 29.38], [-7.57, 2.67, 29.38], [-1.82, 2.8, 29.43], [-5.65, 2.61, 29.41], [-7.63, 1.1, 28.43], [-3.79, 4.31, 28.43], [-3.67, 1.66, 27.61], [-7.51, 3.76, 27.61], [-5.67, 2.68, 26.3], [-1.84, 2.74, 26.3], [-7.58, 0.09, 27.02], [-3.74, 5.33, 27.02], [-5.65, 0.1, 26.89], [-1.81, 5.31, 26.88], [-3.79, 4.08, 25.71], [-7.62, 1.34, 25.71]], "largest_force_eV_per_A": 0.056}, "notes_on_the_results": {"warnings": ["LaAlO₃'s bare levels, and so the dipole, are those of its partly filled plane, and may be far from a real surface's. So may the line-up, where the crystals hardly bond."]}, "run_times": ["structure search with the learned potential PET-MAD and D3 (130 atoms): 509 s on 16 vCPUs (Intel Xeon).", "r²SCAN+rVV10 potentials and edges of a bulk crystal in our DFT code (3 atoms): 14 s on 16 vCPUs (AMD EPYC).", "HSE06 band edges of a bulk crystal in our DFT code (3 atoms): 74 s on 16 vCPUs (AMD EPYC).", "r²SCAN+rVV10 potentials and edges of a bulk crystal in our DFT code (10 atoms): 9 s on 16 vCPUs (Intel Xeon).", "HSE06 band edges of a bulk crystal in our DFT code (10 atoms): 6 s on 16 vCPUs (AMD EPYC).", "r²SCAN+rVV10 relaxation of a slab in our DFT code, 7 runs (60 to 130 atoms): 239 to 4,349 s each on 16 vCPUs (AMD EPYC, Intel Xeon).", "r²SCAN+rVV10 single point of a slab in our DFT code, 4 runs (60 to 130 atoms): 131 to 2,987 s each on 16 vCPUs (AMD EPYC).", "r²SCAN+rVV10 relaxation of a slab in our DFT code, 3 runs (70 atoms): 37 to 66 s each on 16 vCPUs (AMD EPYC).", "r²SCAN+rVV10 single point of a slab in our DFT code, 3 runs (70 atoms): 29 to 62 s each on 16 vCPUs (AMD EPYC)."]}